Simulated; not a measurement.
{"formula": "FrRb3Au4", "space_group": "R-3m", "property": "Bader charges", "method": {"name": "r²SCAN, with Bader's analysis of the density", "program": "our DFT code", "known_error": "In our tests on over 100 crystals, our DFT code's and VASP's mean charges of an element differed by 0.01 e in the median, and by about 0.3 e at most, in perchlorates, where our DFT code's match a calculation with all the electrons."}, "notes": ["A Bader charge is not an oxidation state: in a salt it's usually smaller, and in an alloy it also counts how the atoms share the space.", "Our own script averages the atoms' charges, and gives any maximum of the density on a bond between two like atoms of a non-metal or metalloid to those atoms.", "The values leave out spin–orbit coupling.", "The remaining notes are on the crystal's structure and ground state.", "Nearly all the compounds of Fr from which the hull is built are copies of like elements' compounds, so a missing competing phase is likelier than usual.", "In an intermetallic compound, boride, carbide or silicide of a transition metal, the gap in r²SCAN can be too wide as well as too narrow."], "structure": {"cell": {"a": 5.882, "c": 28.943}, "sites": [["Fr", "3a", 0, 0, 0], ["Rb", "3b", 0, 0, 0.5], ["Rb", "6c", 0, 0, 0.2491], ["Au", "6c", 0, 0, 0.1277], ["Au", "6c", 0, 0, 0.3786]], "relaxed_in": "r²SCAN", "starting_structure": "a guess, made by putting other elements into another crystal's structure, with its cell estimated from like compounds, by learned potentials and a fit to DFT's volumes"}, "values": {"mean_charges_e": {"Fr": 0.76, "Rb": 0.79, "Au": -0.78}, "mean_basin_volumes_Å3": {"Fr": 38.3, "Rb": 27.5, "Au": 42.0}}, "ground_state": {"method": "r²SCAN", "program": "our DFT code", "energy_above_hull_meV_per_atom": 28, "magnetic_order": "none"}, "run_times": {"this_property": ["Our DFT code, r²SCAN single point with Bader charges (8 atoms, 196 k-points): 36 s on 4 vCPUs (Intel Xeon)."]}}